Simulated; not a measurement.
{"series": "Ordered monolayers: R–SH → RS* + H*; bare rutile SnO₂(110); 3.11 molecules per nm²", "what_changes": "the tail", "about": "These values are gathered from the members' own records, and the series may have further members that aren't given here. A pair of members is compared in the methods that have both. The methods disagree on it if two put it in opposite orders, each by more than any stated margin, and it's otherwise too close to tell if one is within that margin. Signs are counted likewise. A percentage is null where the mean size is within the margin. Agreement between methods doesn't show that they're right.", "quantities": [{"quantity": "the energy of the equation, per molecule, in eV", "methods_and_checks": ["Plane-wave PAW DFT in VASP 6.6.1, at 0 K with no vibrations. rev-vdW-DF2 relaxed the structures, and r²SCAN+rVV10, optB88-vdW and BEEF-vdW are single points on those. These calculations missed our marks against measured monolayers, as their changes of work function are off by 69 to 87%, mostly too negative, and their energies are unchecked. A second, harder search of 55 random layers found a packing over 0.1 eV lower for 3 of them, by up to 0.3 eV (16%). It moved their changes of work function, which depend strongly on the packing, by about 0.14 eV (12%) on average, and by up to 1.6 eV."], "members": [{"member": "R = butyl", "rev-vdW-DF2": -2.07, "r²SCAN+rVV10": -2.31, "optB88-vdW": -2.24, "BEEF-vdW": -1.67}, {"member": "R = 1H,1H,2H,2H-perfluorohexyl", "rev-vdW-DF2": -2.19, "r²SCAN+rVV10": -2.56, "optB88-vdW": -2.53, "BEEF-vdW": -1.81}, {"member": "R = pentafluorophenyl", "rev-vdW-DF2": -1.98, "r²SCAN+rVV10": -2.35, "optB88-vdW": -2.22, "BEEF-vdW": -1.64}, {"member": "R = phenyl", "rev-vdW-DF2": -2.02, "r²SCAN+rVV10": -2.25, "optB88-vdW": -2.19, "BEEF-vdW": -1.59}, {"member": "R = benzyl", "rev-vdW-DF2": -2.13, "r²SCAN+rVV10": -2.39, "optB88-vdW": -2.34, "BEEF-vdW": -1.71}, {"member": "R = octyl", "rev-vdW-DF2": -2.4, "r²SCAN+rVV10": -2.64, "optB88-vdW": -2.71, "BEEF-vdW": -1.9}, {"member": "R = 1H,1H,2H,2H-perfluorodecyl", "rev-vdW-DF2": -2.46, "r²SCAN+rVV10": -2.84, "optB88-vdW": -2.94, "BEEF-vdW": -2.26}, {"member": "R = 11-aminoundecyl", "rev-vdW-DF2": -2.73, "r²SCAN+rVV10": -2.96, "optB88-vdW": -3.16, "BEEF-vdW": -2.23}, {"member": "R = 11-hydroxyundecyl", "rev-vdW-DF2": -2.77, "r²SCAN+rVV10": -3.05, "optB88-vdW": -3.21, "BEEF-vdW": -2.07}, {"member": "R = undec-10-enyl", "rev-vdW-DF2": -2.61, "r²SCAN+rVV10": -2.85, "optB88-vdW": -3.01, "BEEF-vdW": -2.11}, {"member": "R = undecyl", "rev-vdW-DF2": -2.63, "r²SCAN+rVV10": -2.89, "optB88-vdW": -3.05, "BEEF-vdW": -2.02}, {"member": "R = 12,12,12-trifluorododecyl", "rev-vdW-DF2": -2.74, "r²SCAN+rVV10": -3.04, "optB88-vdW": -3.23, "BEEF-vdW": -2.13}, {"member": "R = biphenyl-4-yl", "rev-vdW-DF2": -2.34, "r²SCAN+rVV10": -2.59, "optB88-vdW": -2.65, "BEEF-vdW": -1.84}, {"member": "R = dodecyl", "rev-vdW-DF2": -2.71, "r²SCAN+rVV10": -2.95, "optB88-vdW": -3.16, "BEEF-vdW": -2.2}, {"member": "R = octadecyl", "rev-vdW-DF2": -3.25, "r²SCAN+rVV10": -3.53, "optB88-vdW": -3.93, "BEEF-vdW": -2.4}], "agreement": {"margin": 0.1, "all methods": {"on_each_member's_sign": {"agree": 15, "disagree": 0}, "on_each_pair's_order": {"agree": 76, "disagree": 4, "too_close_to_tell": 25}}, "r²SCAN+rVV10 against rev-vdW-DF2": {"on_each_member's_sign": {"agree": 15, "disagree": 0}, "on_each_pair's_order": {"agree": 83, "disagree": 0, "too_close_to_tell": 22}, "mean_difference": -0.278, "mean_absolute_difference_as_percent_of_the_mean_size": 11.3, "mean_absolute_difference_in_changes_between_members_as_percent_of_their_mean_size": 13.9}, "optB88-vdW against rev-vdW-DF2": {"on_each_member's_sign": {"agree": 15, "disagree": 0}, "on_each_pair's_order": {"agree": 87, "disagree": 0, "too_close_to_tell": 18}, "mean_difference": -0.369, "mean_absolute_difference_as_percent_of_the_mean_size": 15.0, "mean_absolute_difference_in_changes_between_members_as_percent_of_their_mean_size": 39.0}, "BEEF-vdW against rev-vdW-DF2": {"on_each_member's_sign": {"agree": 15, "disagree": 0}, "on_each_pair's_order": {"agree": 76, "disagree": 4, "too_close_to_tell": 25}, "mean_difference": 0.497, "mean_absolute_difference_as_percent_of_the_mean_size": 20.1, "mean_absolute_difference_in_changes_between_members_as_percent_of_their_mean_size": 42.4}}}, {"quantity": "the change of work function, in eV", "methods_and_checks": ["Plane-wave PAW DFT in VASP 6.6.1, at 0 K with no vibrations. rev-vdW-DF2 relaxed the structures, and r²SCAN+rVV10, optB88-vdW and BEEF-vdW are single points on those. These calculations missed our marks against measured monolayers, as their changes of work function are off by 69 to 87%, mostly too negative, and their energies are unchecked. A second, harder search of 55 random layers found a packing over 0.1 eV lower for 3 of them, by up to 0.3 eV (16%). It moved their changes of work function, which depend strongly on the packing, by about 0.14 eV (12%) on average, and by up to 1.6 eV."], "members": [{"member": "R = butyl", "rev-vdW-DF2": -1.37, "r²SCAN+rVV10": -1.37, "optB88-vdW": -1.37, "BEEF-vdW": -1.3}, {"member": "R = 1H,1H,2H,2H-perfluorohexyl", "rev-vdW-DF2": 0.06, "r²SCAN+rVV10": 0.09, "optB88-vdW": 0.06, "BEEF-vdW": 0.14}, {"member": "R = pentafluorophenyl", "rev-vdW-DF2": -0.22, "r²SCAN+rVV10": -0.18, "optB88-vdW": -0.21, "BEEF-vdW": -0.11}, {"member": "R = phenyl", "rev-vdW-DF2": -1.32, "r²SCAN+rVV10": -1.3, "optB88-vdW": -1.33, "BEEF-vdW": -1.24}, {"member": "R = benzyl", "rev-vdW-DF2": -1.33, "r²SCAN+rVV10": -1.31, "optB88-vdW": -1.33, "BEEF-vdW": -1.25}, {"member": "R = octyl", "rev-vdW-DF2": -1.4, "r²SCAN+rVV10": -1.39, "optB88-vdW": -1.4, "BEEF-vdW": -1.33}, {"member": "R = 1H,1H,2H,2H-perfluorodecyl", "rev-vdW-DF2": -0.23, "r²SCAN+rVV10": -0.21, "optB88-vdW": -0.22, "BEEF-vdW": -0.14}, {"member": "R = 11-aminoundecyl", "rev-vdW-DF2": -1.24, "r²SCAN+rVV10": -1.17, "optB88-vdW": -1.22, "BEEF-vdW": -1.11}, {"member": "R = 11-hydroxyundecyl", "rev-vdW-DF2": -1.48, "r²SCAN+rVV10": -1.48, "optB88-vdW": -1.48, "BEEF-vdW": -1.41}, {"member": "R = undec-10-enyl", "rev-vdW-DF2": -1.21, "r²SCAN+rVV10": -1.2, "optB88-vdW": -1.21, "BEEF-vdW": -1.14}, {"member": "R = undecyl", "rev-vdW-DF2": -1.38, "r²SCAN+rVV10": -1.38, "optB88-vdW": -1.38, "BEEF-vdW": -1.32}, {"member": "R = 12,12,12-trifluorododecyl", "rev-vdW-DF2": -0.33, "r²SCAN+rVV10": -0.31, "optB88-vdW": -0.33, "BEEF-vdW": -0.26}, {"member": "R = biphenyl-4-yl", "rev-vdW-DF2": -1.32, "r²SCAN+rVV10": -1.21, "optB88-vdW": -1.34, "BEEF-vdW": -1.22}, {"member": "R = dodecyl", "rev-vdW-DF2": -1.43, "r²SCAN+rVV10": -1.42, "optB88-vdW": -1.43, "BEEF-vdW": -1.36}, {"member": "R = octadecyl", "rev-vdW-DF2": -1.37, "r²SCAN+rVV10": -1.36, "optB88-vdW": -1.37, "BEEF-vdW": -1.3}], "agreement": {"margin": 0.3, "all methods": {"on_each_member's_sign": {"agree": 11, "disagree": 0, "too_close_to_tell": 4}, "on_each_pair's_order": {"agree": 45, "disagree": 0, "too_close_to_tell": 60}}, "r²SCAN+rVV10 against rev-vdW-DF2": {"on_each_member's_sign": {"agree": 12, "disagree": 0, "too_close_to_tell": 3}, "on_each_pair's_order": {"agree": 45, "disagree": 0, "too_close_to_tell": 60}, "mean_difference": 0.0247, "mean_absolute_difference_as_percent_of_the_mean_size": 2.4, "mean_absolute_difference_in_changes_between_members_as_percent_of_their_mean_size": 5.3}, "optB88-vdW against rev-vdW-DF2": {"on_each_member's_sign": {"agree": 12, "disagree": 0, "too_close_to_tell": 3}, "on_each_pair's_order": {"agree": 45, "disagree": 0, "too_close_to_tell": 60}, "mean_difference": 0.000667, "mean_absolute_difference_as_percent_of_the_mean_size": 0.4, "mean_absolute_difference_in_changes_between_members_as_percent_of_their_mean_size": 1.6}, "BEEF-vdW against rev-vdW-DF2": {"on_each_member's_sign": {"agree": 11, "disagree": 0, "too_close_to_tell": 4}, "on_each_pair's_order": {"agree": 45, "disagree": 0, "too_close_to_tell": 60}, "mean_difference": 0.0813, "mean_absolute_difference_as_percent_of_the_mean_size": 7.8, "mean_absolute_difference_in_changes_between_members_as_percent_of_their_mean_size": 3.5}}}]}